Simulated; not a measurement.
{"series": "Reactions with NH2 in the gas: abstraction, at a precursor's C–H", "what_changes": "the precursor, which may be a fragment of one or the product of its earlier exchanges, and may never have been made", "about": "These values are gathered from the members' own records, and the series may have further members that aren't given here. A pair of members is compared in the methods that have both. The methods disagree on it if two put it in opposite orders, each by more than any stated margin, and it's otherwise too close to tell if one is within that margin. Signs are counted likewise. A percentage is null where the mean size is within the margin. Agreement between methods doesn't show that they're right.", "quantities": [{"quantity": "the reaction's enthalpy at 298 K, in kJ/mol", "methods_and_checks": ["Single points in def2-TZVPD in PySCF, on ωB97X-D3(BJ) structures (or in a few cases ωB97X-V's) that the learned potential OrbMol-v2 proposed, with harmonic thermal terms. Each is one reaction of free molecules in the gas, which was listed by rule, and the pair may react faster in another way. Against measurements on small molecules, ωB97M-V missed three of our five marks. Its reaction enthalpies are off by 7 kJ/mol on average (8%) in 27 cases with no transition metal, which passed, and by 20 (24%) in 14 with one, which missed. Its 16 rates of abstraction are off threefold on average, which passed. Its 12 other rates are off twentyfold, and their changes between like cases by 106%, which missed. The worst are its only two of transition metals: Ti(NMe2)4 with NH3 is ten million times too slow, for no known reason, and Fe(CO)4 with H2, which changes spin, 20,000 times too fast. Its 20 activation energies are off by 7 kJ/mol (42%), which missed. In that order CCSD(T), which lacks that Ti case, is off by 6%, 16%, elevenfold, eightfold and 21%. Four more cases have no calculated rate. Nearly all the rates are of silanes and germanes, and none is of Mo, W, Ru, Rh or Ir, nor of an exchange between centres, a silylation, an addition to an oxo or a transfer of O."], "members": [{"member": "Al(C2H5)3 + NH2 → Al(C2H4)(C2H5)2 + NH3", "note": "Its own record has doubts.", "ωB97M-V": -87.4, "PW6B95-D3(BJ)": -96.1, "PBE0-D3(BJ)": -90.8, "r²SCAN-D4": -90.3}, {"member": "Al(C2H5)3 + NH2 → Al(CH3CH)(C2H5)2 + NH3", "note": "Its own record has doubts.", "ωB97M-V": -61.3, "PW6B95-D3(BJ)": -62.9, "PBE0-D3(BJ)": -62.1, "r²SCAN-D4": -63.5}, {"member": "Al(CH3)2Cl + NH2 → Al(CH2)(CH3)Cl + NH3", "note": "Its own record has doubts.", "ωB97M-V": -33.2, "PW6B95-D3(BJ)": -32.0, "PBE0-D3(BJ)": -32.5, "r²SCAN-D4": -33.2}, {"member": "Al(CH3)3 + NH2 → Al(CH2)(CH3)2 + NH3", "note": "Its own record has doubts.", "ωB97M-V": -36.5, "PW6B95-D3(BJ)": -35.2, "PBE0-D3(BJ)": -35.7, "r²SCAN-D4": -36.1}, {"member": "Al(CH3CH(CH3)O)(CH3)2 + NH2 → Al(CH3C(CH3)O)(CH3)2 + NH3", "ωB97M-V": -61.5, "PW6B95-D3(BJ)": -68.4, "PBE0-D3(BJ)": -67.9, "r²SCAN-D4": -67.2}, {"member": "Al(CH3CH(CH3)O)(CH3)2 + NH2 → Al(CH3CH(CH2)O)(CH3)2 + NH3", "note": "Its own record has doubts.", "ωB97M-V": -18.3, "PW6B95-D3(BJ)": -18.9, "PBE0-D3(BJ)": -20.5, "r²SCAN-D4": -21.6}, {"member": "Al(CH3CH(CH3)O)(CH3)2 + NH2 → Al(CH3CH(CH3)O)(CH2)(CH3) + NH3", "note": "Its own record has doubts.", "ωB97M-V": -32.7, "PW6B95-D3(BJ)": -31.6, "PBE0-D3(BJ)": -32.1, "r²SCAN-D4": -32.8}, {"member": "Al(N(CH3)2)3 + NH2 → Al(CH3NCH2)(N(CH3)2)2 + NH3", "note": "Its own record has doubts.", "ωB97M-V": -70.3, "PW6B95-D3(BJ)": -72.7, "PBE0-D3(BJ)": -70.6, "r²SCAN-D4": -69.5}, {"member": "AlH(CH3)2 + NH2 → AlH(CH2)(CH3) + NH3", "note": "Its own record has doubts.", "ωB97M-V": -36.6, "PW6B95-D3(BJ)": -35.4, "PBE0-D3(BJ)": -35.8, "r²SCAN-D4": -36.1}, {"member": "B(CH3)3 + NH2 → B(CH2)(CH3)2 + NH3", "ωB97M-V": -46.4, "PW6B95-D3(BJ)": -45.7, "PBE0-D3(BJ)": -45.2, "r²SCAN-D4": -44.0}, {"member": "Co(acac)2 + NH2 → Co(CH3C(O)CHC(CH2)O)(acac) + NH3 (acac is acetylacetonate, C5H7O2) (Co(acac)2 as a quartet) (Co(CH3C(O)CHC(CH2)O)(acac) as a quintet)", "ωB97M-V": -53.1, "PW6B95-D3(BJ)": -58.6, "PBE0-D3(BJ)": -57.4, "r²SCAN-D4": -63.0}, {"member": "Co(tmeda)Cl2 + NH2 → Co(CH3N(CH2)CH2CH2N(CH3)CH3)Cl2 + NH3 (tmeda is tetramethylethylenediamine, C6H16N2) (Co(tmeda)Cl2 as a quartet) (Co(CH3N(CH2)CH2CH2N(CH3)CH3)Cl2 as a triplet)", "note": "Its own record has doubts.", "ωB97M-V": -82.2, "PW6B95-D3(BJ)": -95.3, "PBE0-D3(BJ)": -87.1, "r²SCAN-D4": -118.3}, {"member": "Co(tmeda)Cl2 + NH2 → Co(CH3N(CH3)CH2CHN(CH3)CH3)Cl2 + NH3 (tmeda is tetramethylethylenediamine, C6H16N2) (Co(tmeda)Cl2 as a quartet) (Co(CH3N(CH3)CH2CHN(CH3)CH3)Cl2 as a triplet)", "note": "Its own record has doubts.", "ωB97M-V": -51.0, "PW6B95-D3(BJ)": -71.6, "PBE0-D3(BJ)": -62.4, "r²SCAN-D4": -78.5}, {"member": "Cu(Me-amd) + NH2 → Cu(CH3NC(CH2)NCH3) + NH3 (Me-amd is N,N'-dimethylacetamidinate, C4H9N2)", "note": "Its own record has doubts.", "ωB97M-V": -42.5, "PW6B95-D3(BJ)": -45.9, "PBE0-D3(BJ)": -46.1, "r²SCAN-D4": -52.0}, {"member": "Cu(Me-amd) + NH2 → Cu(CH3NC(CH3)NCH2) + NH3 (Me-amd is N,N'-dimethylacetamidinate, C4H9N2)", "note": "Its own record has doubts.", "ωB97M-V": -112.0, "PW6B95-D3(BJ)": -123.3, "PBE0-D3(BJ)": -123.3, "r²SCAN-D4": -140.9}, {"member": "Cu(P(CH3)3)(acac) + NH2 → Cu(CH3C(O)CHC(CH2)O)(P(CH3)3) + NH3 (acac is acetylacetonate, C5H7O2)", "ωB97M-V": -50.9, "PW6B95-D3(BJ)": -56.0, "PBE0-D3(BJ)": -54.9, "r²SCAN-D4": -58.6}, {"member": "Cu(P(CH3)3)(acac) + NH2 → Cu(P(CH2)(CH3)2)(acac) + NH3 (acac is acetylacetonate, C5H7O2)", "note": "Its own record has doubts.", "ωB97M-V": -29.4, "PW6B95-D3(BJ)": -41.0, "PBE0-D3(BJ)": -36.2, "r²SCAN-D4": -42.5}, {"member": "Cu(P(CH3)3)Cp + NH2 → Cu(P(CH2)(CH3)2)Cp + NH3 (Cp is cyclopentadienyl, C5H5)", "note": "Its own record has doubts.", "ωB97M-V": -25.5, "PW6B95-D3(BJ)": -30.8, "PBE0-D3(BJ)": -30.2, "r²SCAN-D4": -34.4}, {"member": "Cu(acac)2 + NH2 → Cu(CH3C(O)CHC(CH2)O)(acac) + NH3 (acac is acetylacetonate, C5H7O2) (Cu(CH3C(O)CHC(CH2)O)(acac) as a triplet)", "ωB97M-V": -51.1, "PW6B95-D3(BJ)": -56.2, "PBE0-D3(BJ)": -54.5, "r²SCAN-D4": -57.7}, {"member": "Cu(iPr-amd) + NH2 → Cu(CH3CH(CH3)NC(CH2)NCH(CH3)CH3) + NH3 (iPr-amd is N,N'-diisopropylacetamidinate, C8H17N2)", "note": "Its own record has doubts.", "ωB97M-V": -42.7, "PW6B95-D3(BJ)": -46.5, "PBE0-D3(BJ)": -46.6, "r²SCAN-D4": -52.8}, {"member": "Cu(iPr-amd) + NH2 → Cu(CH3CH(CH3)NC(CH3)NC(CH3)CH3) + NH3 (iPr-amd is N,N'-diisopropylacetamidinate, C8H17N2)", "note": "Its own record has doubts.", "ωB97M-V": -104.0, "PW6B95-D3(BJ)": -118.5, "PBE0-D3(BJ)": -118.4, "r²SCAN-D4": -138.5}, {"member": "Ga(C2H5)3 + NH2 → Ga(C2H4)(C2H5)2 + NH3", "note": "Its own record has doubts.", "ωB97M-V": -75.0, "PW6B95-D3(BJ)": -82.3, "PBE0-D3(BJ)": -75.6, "r²SCAN-D4": -76.1}, {"member": "Ga(C2H5)3 + NH2 → Ga(CH3CH)(C2H5)2 + NH3", "note": "Its own record has doubts.", "ωB97M-V": -56.0, "PW6B95-D3(BJ)": -57.5, "PBE0-D3(BJ)": -57.1, "r²SCAN-D4": -58.8}, {"member": "Ga(CH3)3 + NH2 → Ga(CH2)(CH3)2 + NH3", "ωB97M-V": -32.0, "PW6B95-D3(BJ)": -30.6, "PBE0-D3(BJ)": -31.5, "r²SCAN-D4": -32.4}, {"member": "Hf(CH3O)4 + NH2 → Hf(CH3O)3(HCHO) + NH3", "note": "Its own record has doubts.", "ωB97M-V": -54.9, "PW6B95-D3(BJ)": -56.7, "PBE0-D3(BJ)": -56.8, "r²SCAN-D4": -57.2}, {"member": "In(CH3)3 + NH2 → In(CH2)(CH3)2 + NH3", "ωB97M-V": -28.3, "PW6B95-D3(BJ)": -26.6, "PBE0-D3(BJ)": -27.7, "r²SCAN-D4": -28.5}, {"member": "Ir(EtCp)(CO)2 + NH2 → Ir(cyclo[C(CH2CH2)CHCHCHCH])(CO)2 + NH3 (EtCp is ethylcyclopentadienyl, C7H9)", "ωB97M-V": -23.4, "PW6B95-D3(BJ)": -23.1, "PBE0-D3(BJ)": -25.3, "r²SCAN-D4": -27.2}, {"member": "Ir(EtCp)(CO)2 + NH2 → Ir(cyclo[C(CHCH3)CHCHCHCH])(CO)2 + NH3 (EtCp is ethylcyclopentadienyl, C7H9)", "ωB97M-V": -74.5, "PW6B95-D3(BJ)": -84.3, "PBE0-D3(BJ)": -81.4, "r²SCAN-D4": -85.2}, {"member": "Ir(Me-amd)(CO)2 + NH2 → Ir(CH3NC(CH2)NCH3)(CO)2 + NH3 (Me-amd is N,N'-dimethylacetamidinate, C4H9N2)", "ωB97M-V": -44.2, "PW6B95-D3(BJ)": -50.5, "PBE0-D3(BJ)": -49.6, "r²SCAN-D4": -55.4}, {"member": "Ir(Me-amd)(CO)2 + NH2 → Ir(CH3NC(CH3)NCH2)(CO)2 + NH3 (Me-amd is N,N'-dimethylacetamidinate, C4H9N2)", "note": "Its own record has doubts.", "ωB97M-V": -86.2, "PW6B95-D3(BJ)": -93.6, "PBE0-D3(BJ)": -90.1, "r²SCAN-D4": -90.8}, {"member": "Ir(MeCp)(chd) + NH2 → Ir(cyclo[C(CH2)CHCHCHCH])(chd) + NH3 (MeCp is methylcyclopentadienyl, C6H7) (chd is 1,3-cyclohexadiene, C6H8)", "ωB97M-V": -57.9, "PW6B95-D3(BJ)": -66.0, "PBE0-D3(BJ)": -63.2, "r²SCAN-D4": -68.0}, {"member": "Ir(MeCp)(chd) + NH2 → Ir(cyclo[CH2CHCHCHCHCH])(MeCp) + NH3 (MeCp is methylcyclopentadienyl, C6H7) (chd is 1,3-cyclohexadiene, C6H8)", "ωB97M-V": -70.8, "PW6B95-D3(BJ)": -78.4, "PBE0-D3(BJ)": -73.9, "r²SCAN-D4": -77.7}, {"member": "Ir(acac)(CO)2 + NH2 → Ir(CH3C(O)CHC(CH2)O)(CO)2 + NH3 (acac is acetylacetonate, C5H7O2)", "ωB97M-V": -52.1, "PW6B95-D3(BJ)": -57.7, "PBE0-D3(BJ)": -56.1, "r²SCAN-D4": -59.6}, {"member": "Nb(CH3)3Cl2 + NH2 → Nb(CH2)(CH3)2Cl2 + NH3", "note": "Its own record has doubts.", "ωB97M-V": -41.9, "PW6B95-D3(BJ)": -44.7, "PBE0-D3(BJ)": -43.8, "r²SCAN-D4": -44.4}, {"member": "Nb(CH3O)5 + NH2 → Nb(CH3O)4(HCHO) + NH3", "note": "Its own record has doubts.", "ωB97M-V": -60.5, "PW6B95-D3(BJ)": -65.9, "PBE0-D3(BJ)": -65.0, "r²SCAN-D4": -66.5}, {"member": "Ni(acac)2 + NH2 → Ni(CH3C(O)CHC(CH2)O)(acac) + NH3 (acac is acetylacetonate, C5H7O2) (Ni(acac)2 as a triplet) (Ni(CH3C(O)CHC(CH2)O)(acac) as a quartet)", "note": "Its own record has doubts.", "ωB97M-V": -53.2, "PW6B95-D3(BJ)": -58.3, "PBE0-D3(BJ)": -56.7, "r²SCAN-D4": -60.6}, {"member": "Ni(tmeda)Cl2 + NH2 → Ni(CH3N(CH2)CH2CH2N(CH3)CH3)Cl2 + NH3 (tmeda is tetramethylethylenediamine, C6H16N2) (Ni(tmeda)Cl2 as a triplet)", "note": "Its own record has doubts.", "ωB97M-V": -91.8, "PW6B95-D3(BJ)": -109.3, "PBE0-D3(BJ)": -103.4, "r²SCAN-D4": -122.4}, {"member": "Ni(tmeda)Cl2 + NH2 → Ni(CH3N(CH3)CH2CHN(CH3)CH3)Cl2 + NH3 (tmeda is tetramethylethylenediamine, C6H16N2) (Ni(tmeda)Cl2 as a triplet)", "note": "Its own record has doubts.", "ωB97M-V": -72.0, "PW6B95-D3(BJ)": -95.1, "PBE0-D3(BJ)": -86.1, "r²SCAN-D4": -102.4}, {"member": "Pt(CH3)2(CO)2 + NH2 → Pt(CH2)(CH3)(CO)2 + NH3", "ωB97M-V": -38.3, "PW6B95-D3(BJ)": -39.7, "PBE0-D3(BJ)": -40.5, "r²SCAN-D4": -43.0}, {"member": "Pt(CH3)2(cod) + NH2 → Pt(CH2)(CH3)(cod) + NH3 (cod is 1,5-cyclooctadiene, C8H12)", "ωB97M-V": -42.2, "PW6B95-D3(BJ)": -43.5, "PBE0-D3(BJ)": -44.4, "r²SCAN-D4": -46.4}, {"member": "Pt(CH3)2(cod) + NH2 → Pt(cyclo[CH2CH2CHCHCH2CHCHCH])(CH3)2 + NH3 (cod is 1,5-cyclooctadiene, C8H12)", "ωB97M-V": -73.3, "PW6B95-D3(BJ)": -81.0, "PBE0-D3(BJ)": -76.5, "r²SCAN-D4": -79.5}, {"member": "Pt(CH3)3Cp + NH2 → Pt(CH2)(CH3)2Cp + NH3 (Cp is cyclopentadienyl, C5H5)", "ωB97M-V": -29.3, "PW6B95-D3(BJ)": -30.3, "PBE0-D3(BJ)": -32.1, "r²SCAN-D4": -34.7}, {"member": "Pt(MeCp)(CH3)3 + NH2 → Pt(MeCp)(CH2)(CH3)2 + NH3 (MeCp is methylcyclopentadienyl, C6H7)", "ωB97M-V": -29.8, "PW6B95-D3(BJ)": -31.0, "PBE0-D3(BJ)": -32.7, "r²SCAN-D4": -35.4}, {"member": "Pt(MeCp)(CH3)3 + NH2 → Pt(cyclo[C(CH2)CHCHCHCH])(CH3)3 + NH3 (MeCp is methylcyclopentadienyl, C6H7)", "ωB97M-V": -60.1, "PW6B95-D3(BJ)": -67.2, "PBE0-D3(BJ)": -64.9, "r²SCAN-D4": -69.3}, {"member": "Pt(acac)2 + NH2 → Pt(CH3C(O)CHC(CH2)O)(acac) + NH3 (acac is acetylacetonate, C5H7O2)", "ωB97M-V": -51.7, "PW6B95-D3(BJ)": -57.7, "PBE0-D3(BJ)": -56.6, "r²SCAN-D4": -61.5}, {"member": "Rh(C2H4)2(acac) + NH2 → Rh(CH3C(O)CHC(CH2)O)(C2H4)2 + NH3 (acac is acetylacetonate, C5H7O2)", "ωB97M-V": -51.3, "PW6B95-D3(BJ)": -56.7, "PBE0-D3(BJ)": -55.3, "r²SCAN-D4": -58.7}, {"member": "Rh(EtCp)(CO)2 + NH2 → Rh(cyclo[C(CH2CH2)CHCHCHCH])(CO)2 + NH3 (EtCp is ethylcyclopentadienyl, C7H9)", "ωB97M-V": -23.9, "PW6B95-D3(BJ)": -23.6, "PBE0-D3(BJ)": -25.8, "r²SCAN-D4": -27.6}, {"member": "Rh(EtCp)(CO)2 + NH2 → Rh(cyclo[C(CHCH3)CHCHCHCH])(CO)2 + NH3 (EtCp is ethylcyclopentadienyl, C7H9)", "ωB97M-V": -77.6, "PW6B95-D3(BJ)": -87.5, "PBE0-D3(BJ)": -84.6, "r²SCAN-D4": -88.4}, {"member": "Rh(Me-amd)(CO)2 + NH2 → Rh(CH3NC(CH2)NCH3)(CO)2 + NH3 (Me-amd is N,N'-dimethylacetamidinate, C4H9N2)", "ωB97M-V": -42.6, "PW6B95-D3(BJ)": -47.9, "PBE0-D3(BJ)": -47.2, "r²SCAN-D4": -52.4}, {"member": "Rh(Me-amd)(CO)2 + NH2 → Rh(CH3NC(CH3)NCH2)(CO)2 + NH3 (Me-amd is N,N'-dimethylacetamidinate, C4H9N2)", "note": "Its own record has doubts.", "ωB97M-V": -90.1, "PW6B95-D3(BJ)": -95.0, "PBE0-D3(BJ)": -91.3, "r²SCAN-D4": -91.1}, {"member": "Rh(MeCp)(chd) + NH2 → Rh(cyclo[C(CH2)CHCHCHCH])(chd) + NH3 (MeCp is methylcyclopentadienyl, C6H7) (chd is 1,3-cyclohexadiene, C6H8)", "ωB97M-V": -63.1, "PW6B95-D3(BJ)": -71.2, "PBE0-D3(BJ)": -67.3, "r²SCAN-D4": -70.2}, {"member": "Rh(MeCp)(chd) + NH2 → Rh(cyclo[CH2CHCHCHCHCH])(MeCp) + NH3 (MeCp is methylcyclopentadienyl, C6H7) (chd is 1,3-cyclohexadiene, C6H8)", "note": "Its own record has doubts.", "ωB97M-V": -108.9, "PW6B95-D3(BJ)": -110.9, "PBE0-D3(BJ)": -99.3, "r²SCAN-D4": -95.7}, {"member": "Ru(C2H5)Cp(CO)2 + NH2 → Ru(C2H4)Cp(CO)2 + NH3 (Cp is cyclopentadienyl, C5H5)", "ωB97M-V": -64.2, "PW6B95-D3(BJ)": -72.5, "PBE0-D3(BJ)": -67.2, "r²SCAN-D4": -70.7}, {"member": "Ru(C2H5)Cp(CO)2 + NH2 → Ru(CH3CH)Cp(CO)2 + NH3 (Cp is cyclopentadienyl, C5H5)", "ωB97M-V": -43.1, "PW6B95-D3(BJ)": -44.9, "PBE0-D3(BJ)": -46.6, "r²SCAN-D4": -47.7}, {"member": "Ru(C6H6)(chd) + NH2 → Ru(cyclo[CH2CHCHCHCHCH])(C6H6) + NH3 (chd is 1,3-cyclohexadiene, C6H8) (C6H6 is benzene, C6H6)", "ωB97M-V": -94.2, "PW6B95-D3(BJ)": -97.6, "PBE0-D3(BJ)": -87.3, "r²SCAN-D4": -86.1}, {"member": "Ru(CH2CHCHCH2)(PhEt) + NH2 → Ru(cyclo[C(CH2CH2)CHCHCHCHCH])(CH2CHCHCH2) + NH3 (PhEt is ethylbenzene, C8H10)", "ωB97M-V": -25.0, "PW6B95-D3(BJ)": -25.8, "PBE0-D3(BJ)": -26.8, "r²SCAN-D4": -28.1}, {"member": "Ru(CH2CHCHCH2)(PhEt) + NH2 → Ru(cyclo[C(CHCH3)CHCHCHCHCH])(CH2CHCHCH2) + NH3 (PhEt is ethylbenzene, C8H10)", "ωB97M-V": -69.7, "PW6B95-D3(BJ)": -80.5, "PBE0-D3(BJ)": -77.0, "r²SCAN-D4": -80.7}, {"member": "Ru(CH3)Cp(CO)2 + NH2 → Ru(CH2)Cp(CO)2 + NH3 (Cp is cyclopentadienyl, C5H5)", "ωB97M-V": -31.2, "PW6B95-D3(BJ)": -31.0, "PBE0-D3(BJ)": -32.3, "r²SCAN-D4": -33.1}, {"member": "Ru(MeCp)2 + NH2 → Ru(cyclo[C(CH2)CHCHCHCH])(MeCp) + NH3 (MeCp is methylcyclopentadienyl, C6H7)", "ωB97M-V": -56.9, "PW6B95-D3(BJ)": -62.5, "PBE0-D3(BJ)": -60.7, "r²SCAN-D4": -65.5}, {"member": "Ru(chd)(CO)3 + NH2 → Ru(cyclo[CH2CHCHCHCHCH])(CO)3 + NH3 (chd is 1,3-cyclohexadiene, C6H8)", "ωB97M-V": -82.1, "PW6B95-D3(BJ)": -89.4, "PBE0-D3(BJ)": -82.1, "r²SCAN-D4": -84.9}, {"member": "Ru(cod)(CO)3 + NH2 → Ru(cyclo[CH2CH2CHCHCH2CHCHCH])(CO)3 + NH3 (cod is 1,5-cyclooctadiene, C8H12)", "ωB97M-V": -94.3, "PW6B95-D3(BJ)": -101.6, "PBE0-D3(BJ)": -91.9, "r²SCAN-D4": -93.5}, {"member": "Ru(dmbd)(CO)3 + NH2 → Ru(CH3C(CH2)C(CH2)CH2)(CO)3 + NH3 (dmbd is 2,3-dimethylbutadiene, C6H10)", "ωB97M-V": -56.5, "PW6B95-D3(BJ)": -61.9, "PBE0-D3(BJ)": -59.2, "r²SCAN-D4": -62.5}, {"member": "Sb(N(CH3)2)3 + NH2 → Sb(CH3NCH2)(N(CH3)2)2 + NH3", "ωB97M-V": -72.5, "PW6B95-D3(BJ)": -75.7, "PBE0-D3(BJ)": -72.5, "r²SCAN-D4": -71.7}, {"member": "Sc(N(CH3)2)3 + NH2 → Sc(CH3NCH2)(N(CH3)2)2 + NH3", "note": "Its own record has doubts.", "ωB97M-V": -107.6, "PW6B95-D3(BJ)": -113.0, "PBE0-D3(BJ)": -106.4, "r²SCAN-D4": -106.9}, {"member": "Si(CH3)3(N(CH3)2) + NH2 → Si(CH2)(CH3)2(N(CH3)2) + NH3", "ωB97M-V": -23.4, "PW6B95-D3(BJ)": -24.3, "PBE0-D3(BJ)": -24.8, "r²SCAN-D4": -26.8}, {"member": "Si(CH3)3(N(CH3)2) + NH2 → Si(CH3)3(N(CH2)(CH3)) + NH3", "ωB97M-V": -69.9, "PW6B95-D3(BJ)": -72.7, "PBE0-D3(BJ)": -70.2, "r²SCAN-D4": -69.5}, {"member": "Si(CH3)4 + NH2 → Si(CH2)(CH3)3 + NH3", "ωB97M-V": -22.3, "PW6B95-D3(BJ)": -22.3, "PBE0-D3(BJ)": -23.2, "r²SCAN-D4": -24.3}, {"member": "Si(OCH3)4 + NH2 → Si(OCH2)(OCH3)3 + NH3", "ωB97M-V": -43.0, "PW6B95-D3(BJ)": -43.9, "PBE0-D3(BJ)": -44.5, "r²SCAN-D4": -44.4}, {"member": "SiCl(CH3)3 + NH2 → SiCl(CH2)(CH3)2 + NH3", "ωB97M-V": -20.8, "PW6B95-D3(BJ)": -20.7, "PBE0-D3(BJ)": -21.4, "r²SCAN-D4": -22.4}, {"member": "SiH(CH3)3 + NH2 → SiH(CH2)(CH3)2 + NH3", "ωB97M-V": -23.0, "PW6B95-D3(BJ)": -22.8, "PBE0-D3(BJ)": -23.7, "r²SCAN-D4": -25.0}, {"member": "SiH(N(CH3)2)3 + NH2 → SiH(N(CH2)(CH3))(N(CH3)2)2 + NH3", "ωB97M-V": -68.6, "PW6B95-D3(BJ)": -70.8, "PBE0-D3(BJ)": -68.7, "r²SCAN-D4": -68.2}, {"member": "SiH3N(CH3)2 + NH2 → SiH3N(CH2)(CH3) + NH3", "ωB97M-V": -65.8, "PW6B95-D3(BJ)": -67.9, "PBE0-D3(BJ)": -65.9, "r²SCAN-D4": -65.3}, {"member": "Sn(CH3)4 + NH2 → Sn(CH2)(CH3)3 + NH3", "ωB97M-V": -17.4, "PW6B95-D3(BJ)": -17.0, "PBE0-D3(BJ)": -18.4, "r²SCAN-D4": -20.1}, {"member": "Ta(CH3)3Cl2 + NH2 → Ta(CH2)(CH3)2Cl2 + NH3", "ωB97M-V": -40.2, "PW6B95-D3(BJ)": -43.0, "PBE0-D3(BJ)": -42.3, "r²SCAN-D4": -42.8}, {"member": "Ta(CH3O)5 + NH2 → Ta(CH3O)4(HCHO) + NH3", "note": "Its own record has doubts.", "ωB97M-V": -56.4, "PW6B95-D3(BJ)": -59.8, "PBE0-D3(BJ)": -59.5, "r²SCAN-D4": -60.3}, {"member": "Ti(CH3)2Cp2 + NH2 → Ti(CH2)(CH3)Cp2 + NH3 (Cp is cyclopentadienyl, C5H5)", "ωB97M-V": -42.5, "PW6B95-D3(BJ)": -44.7, "PBE0-D3(BJ)": -44.7, "r²SCAN-D4": -45.1}, {"member": "Ti(CH3)Cl3 + NH2 → Ti(CH2)Cl3 + NH3", "ωB97M-V": -31.6, "PW6B95-D3(BJ)": -32.3, "PBE0-D3(BJ)": -31.8, "r²SCAN-D4": -32.1}, {"member": "Ti(N(CH3)2)2Cl2 + NH2 → Ti(CH3NCH2)(N(CH3)2)Cl2 + NH3", "note": "Its own record has doubts.", "ωB97M-V": -141.0, "PW6B95-D3(BJ)": -127.6, "PBE0-D3(BJ)": -110.5, "r²SCAN-D4": -77.0}, {"member": "W(CH3)6 + NH2 → W(CH2)(CH3)5 + NH3", "note": "Its own record has doubts.", "ωB97M-V": -41.7, "PW6B95-D3(BJ)": -43.8, "PBE0-D3(BJ)": -43.7, "r²SCAN-D4": -44.1}, {"member": "Zn(C2H5)2 + NH2 → Zn(C2H4)(C2H5) + NH3", "note": "Its own record has doubts.", "ωB97M-V": -58.3, "PW6B95-D3(BJ)": -62.5, "PBE0-D3(BJ)": -60.0, "r²SCAN-D4": -62.4}, {"member": "Zn(C2H5)2 + NH2 → Zn(CH3CH)(C2H5) + NH3", "ωB97M-V": -50.9, "PW6B95-D3(BJ)": -50.8, "PBE0-D3(BJ)": -51.4, "r²SCAN-D4": -53.7}, {"member": "Zn(CH3)2 + NH2 → Zn(CH2)(CH3) + NH3", "ωB97M-V": -27.8, "PW6B95-D3(BJ)": -25.6, "PBE0-D3(BJ)": -27.2, "r²SCAN-D4": -29.0}], "agreement": {"margin": 4.0, "all methods": {"on_each_member's_sign": {"agree": 82, "disagree": 0}, "on_each_pair's_order": {"agree": 2811, "disagree": 55, "too_close_to_tell": 455}}, "PW6B95-D3(BJ) against ωB97M-V": {"on_each_member's_sign": {"agree": 82, "disagree": 0}, "on_each_pair's_order": {"agree": 2919, "disagree": 14, "too_close_to_tell": 388}, "mean_difference": -4.24, "mean_absolute_difference_as_percent_of_the_mean_size": 8.8, "mean_absolute_difference_in_changes_between_members_as_percent_of_their_mean_size": 19.6}, "PBE0-D3(BJ) against ωB97M-V": {"on_each_member's_sign": {"agree": 82, "disagree": 0}, "on_each_pair's_order": {"agree": 2915, "disagree": 5, "too_close_to_tell": 401}, "mean_difference": -2.28, "mean_absolute_difference_as_percent_of_the_mean_size": 6.6, "mean_absolute_difference_in_changes_between_members_as_percent_of_their_mean_size": 16.2}, "r²SCAN-D4 against ωB97M-V": {"on_each_member's_sign": {"agree": 82, "disagree": 0}, "on_each_pair's_order": {"agree": 2816, "disagree": 55, "too_close_to_tell": 450}, "mean_difference": -5.06, "mean_absolute_difference_as_percent_of_the_mean_size": 13.3, "mean_absolute_difference_in_changes_between_members_as_percent_of_their_mean_size": 33.9}}}, {"quantity": "the enthalpy of the fastest path's highest saddle over the free reactants at 298 K, in kJ/mol", "methods_and_checks": ["Single points in def2-TZVPD in PySCF, on ωB97X-D3(BJ) structures (or in a few cases ωB97X-V's) that the learned potential OrbMol-v2 proposed, with harmonic thermal terms. Each is one reaction of free molecules in the gas, which was listed by rule, and the pair may react faster in another way. Against measurements on small molecules, ωB97M-V missed three of our five marks. Its reaction enthalpies are off by 7 kJ/mol on average (8%) in 27 cases with no transition metal, which passed, and by 20 (24%) in 14 with one, which missed. Its 16 rates of abstraction are off threefold on average, which passed. Its 12 other rates are off twentyfold, and their changes between like cases by 106%, which missed. The worst are its only two of transition metals: Ti(NMe2)4 with NH3 is ten million times too slow, for no known reason, and Fe(CO)4 with H2, which changes spin, 20,000 times too fast. Its 20 activation energies are off by 7 kJ/mol (42%), which missed. In that order CCSD(T), which lacks that Ti case, is off by 6%, 16%, elevenfold, eightfold and 21%. Four more cases have no calculated rate. Nearly all the rates are of silanes and germanes, and none is of Mo, W, Ru, Rh or Ir, nor of an exchange between centres, a silylation, an addition to an oxo or a transfer of O."], "members": [{"member": "Al(C2H5)3 + NH2 → Al(C2H4)(C2H5)2 + NH3", "note": "Its own record has doubts.", "ωB97M-V": -94.5, "PW6B95-D3(BJ)": -107.3, "PBE0-D3(BJ)": -111.8, "r²SCAN-D4": -120.1}, {"member": "Al(C2H5)3 + NH2 → Al(CH3CH)(C2H5)2 + NH3", "note": "Its own record has doubts.", "ωB97M-V": -62.8, "PW6B95-D3(BJ)": -69.5, "PBE0-D3(BJ)": -78.9, "r²SCAN-D4": -88.9}, {"member": "Al(CH3)2Cl + NH2 → Al(CH2)(CH3)Cl + NH3", "note": "Its own record has doubts.", "ωB97M-V": -33.4, "PW6B95-D3(BJ)": -39.1, "PBE0-D3(BJ)": -49.0, "r²SCAN-D4": -59.4}, {"member": "Al(CH3)3 + NH2 → Al(CH2)(CH3)2 + NH3", "note": "Its own record has doubts.", "ωB97M-V": -32.3, "PW6B95-D3(BJ)": -37.0, "PBE0-D3(BJ)": -47.1, "r²SCAN-D4": -57.1}, {"member": "Al(CH3CH(CH3)O)(CH3)2 + NH2 → Al(CH3CH(CH2)O)(CH3)2 + NH3", "note": "Its own record has doubts.", "ωB97M-V": -52.2, "PW6B95-D3(BJ)": -63.8, "PBE0-D3(BJ)": -71.0, "r²SCAN-D4": -80.7}, {"member": "Al(CH3CH(CH3)O)(CH3)2 + NH2 → Al(CH3CH(CH3)O)(CH2)(CH3) + NH3", "note": "Its own record has doubts.", "ωB97M-V": -24.3, "PW6B95-D3(BJ)": -29.3, "PBE0-D3(BJ)": -39.9, "r²SCAN-D4": -50.7}, {"member": "Al(N(CH3)2)3 + NH2 → Al(CH3NCH2)(N(CH3)2)2 + NH3", "note": "Its own record has doubts.", "ωB97M-V": -103.5, "PW6B95-D3(BJ)": -112.2, "PBE0-D3(BJ)": -122.3, "r²SCAN-D4": -130.4}, {"member": "AlH(CH3)2 + NH2 → AlH(CH2)(CH3) + NH3", "note": "Its own record has doubts.", "ωB97M-V": -32.5, "PW6B95-D3(BJ)": -37.7, "PBE0-D3(BJ)": -47.7, "r²SCAN-D4": -57.6}, {"member": "B(CH3)3 + NH2 → B(CH2)(CH3)2 + NH3", "ωB97M-V": 24.5, "PW6B95-D3(BJ)": 15.3, "PBE0-D3(BJ)": 8.5, "r²SCAN-D4": 2.4}, {"member": "Co(acac)2 + NH2 → Co(CH3C(O)CHC(CH2)O)(acac) + NH3 (acac is acetylacetonate, C5H7O2) (Co(acac)2 as a quartet) (Co(CH3C(O)CHC(CH2)O)(acac) as a quintet)", "ωB97M-V": 27.1, "PW6B95-D3(BJ)": 17.3, "PBE0-D3(BJ)": 9.3, "r²SCAN-D4": 0.1}, {"member": "Co(tmeda)Cl2 + NH2 → Co(CH3N(CH2)CH2CH2N(CH3)CH3)Cl2 + NH3 (tmeda is tetramethylethylenediamine, C6H16N2) (Co(tmeda)Cl2 as a quartet) (Co(CH3N(CH2)CH2CH2N(CH3)CH3)Cl2 as a triplet)", "note": "Its own record has doubts.", "ωB97M-V": 59.6, "PW6B95-D3(BJ)": 42.1, "PBE0-D3(BJ)": 51.9, "r²SCAN-D4": 0.8}, {"member": "Co(tmeda)Cl2 + NH2 → Co(CH3N(CH3)CH2CHN(CH3)CH3)Cl2 + NH3 (tmeda is tetramethylethylenediamine, C6H16N2) (Co(tmeda)Cl2 as a quartet) (Co(CH3N(CH3)CH2CHN(CH3)CH3)Cl2 as a triplet)", "note": "Its own record has doubts.", "ωB97M-V": 2.8, "PW6B95-D3(BJ)": -17.2, "PBE0-D3(BJ)": -22.8, "r²SCAN-D4": -40.6}, {"member": "Cu(Me-amd) + NH2 → Cu(CH3NC(CH2)NCH3) + NH3 (Me-amd is N,N'-dimethylacetamidinate, C4H9N2)", "note": "Its own record has doubts.", "ωB97M-V": -11.2, "PW6B95-D3(BJ)": -17.7, "PBE0-D3(BJ)": -29.0, "r²SCAN-D4": -62.6}, {"member": "Cu(Me-amd) + NH2 → Cu(CH3NC(CH3)NCH2) + NH3 (Me-amd is N,N'-dimethylacetamidinate, C4H9N2)", "note": "Its own record has doubts.", "ωB97M-V": -115.8, "PW6B95-D3(BJ)": -130.9, "PBE0-D3(BJ)": -142.3, "r²SCAN-D4": -173.9}, {"member": "Cu(P(CH3)3)(acac) + NH2 → Cu(CH3C(O)CHC(CH2)O)(P(CH3)3) + NH3 (acac is acetylacetonate, C5H7O2)", "ωB97M-V": 27.2, "PW6B95-D3(BJ)": 17.7, "PBE0-D3(BJ)": 9.8, "r²SCAN-D4": 1.6}, {"member": "Cu(P(CH3)3)(acac) + NH2 → Cu(P(CH2)(CH3)2)(acac) + NH3 (acac is acetylacetonate, C5H7O2)", "note": "Its own record has doubts.", "ωB97M-V": -19.2, "PW6B95-D3(BJ)": -26.7, "PBE0-D3(BJ)": -39.4, "r²SCAN-D4": -45.3}, {"member": "Cu(P(CH3)3)Cp + NH2 → Cu(P(CH2)(CH3)2)Cp + NH3 (Cp is cyclopentadienyl, C5H5)", "note": "Its own record has doubts.", "ωB97M-V": -7.2, "PW6B95-D3(BJ)": -15.8, "PBE0-D3(BJ)": -29.2, "r²SCAN-D4": -34.7}, {"member": "Cu(acac)2 + NH2 → Cu(CH3C(O)CHC(CH2)O)(acac) + NH3 (acac is acetylacetonate, C5H7O2) (Cu(CH3C(O)CHC(CH2)O)(acac) as a triplet)", "ωB97M-V": 27.6, "PW6B95-D3(BJ)": 17.6, "PBE0-D3(BJ)": 10.1, "r²SCAN-D4": 1.9}, {"member": "Cu(iPr-amd) + NH2 → Cu(CH3CH(CH2)NC(CH3)NCH(CH3)CH3) + NH3 (iPr-amd is N,N'-diisopropylacetamidinate, C8H17N2)", "note": "Its own record has doubts.", "ωB97M-V": -50.3, "PW6B95-D3(BJ)": -67.2, "PBE0-D3(BJ)": -83.9, "r²SCAN-D4": -123.9}, {"member": "Cu(iPr-amd) + NH2 → Cu(CH3CH(CH3)NC(CH2)NCH(CH3)CH3) + NH3 (iPr-amd is N,N'-diisopropylacetamidinate, C8H17N2)", "note": "Its own record has doubts.", "ωB97M-V": -4.3, "PW6B95-D3(BJ)": -10.6, "PBE0-D3(BJ)": -21.1, "r²SCAN-D4": -54.6}, {"member": "Cu(iPr-amd) + NH2 → Cu(CH3CH(CH3)NC(CH3)NC(CH3)CH3) + NH3 (iPr-amd is N,N'-diisopropylacetamidinate, C8H17N2)", "note": "Its own record has doubts.", "ωB97M-V": -113.3, "PW6B95-D3(BJ)": -131.3, "PBE0-D3(BJ)": -140.8, "r²SCAN-D4": -173.3}, {"member": "Ga(C2H5)3 + NH2 → Ga(C2H4)(C2H5)2 + NH3", "note": "Its own record has doubts.", "ωB97M-V": -55.2, "PW6B95-D3(BJ)": -64.9, "PBE0-D3(BJ)": -71.0, "r²SCAN-D4": -80.0}, {"member": "Ga(C2H5)3 + NH2 → Ga(CH3CH)(C2H5)2 + NH3", "note": "Its own record has doubts.", "ωB97M-V": -13.7, "PW6B95-D3(BJ)": -18.3, "PBE0-D3(BJ)": -28.0, "r²SCAN-D4": -37.7}, {"member": "Ga(CH3)3 + NH2 → Ga(CH2)(CH3)2 + NH3", "ωB97M-V": 14.6, "PW6B95-D3(BJ)": 12.6, "PBE0-D3(BJ)": 1.4, "r²SCAN-D4": -8.5}, {"member": "Hf(CH3O)4 + NH2 → Hf(CH3O)3(HCHO) + NH3", "note": "Its own record has doubts.", "ωB97M-V": -20.1, "PW6B95-D3(BJ)": -24.1, "PBE0-D3(BJ)": -31.4, "r²SCAN-D4": -45.0}, {"member": "In(CH3)3 + NH2 → In(CH2)(CH3)2 + NH3", "ωB97M-V": 17.6, "PW6B95-D3(BJ)": 16.5, "PBE0-D3(BJ)": 5.9, "r²SCAN-D4": -4.9}, {"member": "Ir(EtCp)(CO)2 + NH2 → Ir(cyclo[C(CH2CH2)CHCHCHCH])(CO)2 + NH3 (EtCp is ethylcyclopentadienyl, C7H9)", "ωB97M-V": 28.9, "PW6B95-D3(BJ)": 20.3, "PBE0-D3(BJ)": 12.7, "r²SCAN-D4": 7.5}, {"member": "Ir(EtCp)(CO)2 + NH2 → Ir(cyclo[C(CHCH3)CHCHCHCH])(CO)2 + NH3 (EtCp is ethylcyclopentadienyl, C7H9)", "ωB97M-V": 19.7, "PW6B95-D3(BJ)": 10.0, "PBE0-D3(BJ)": 1.9, "r²SCAN-D4": -6.0}, {"member": "Ir(Me-amd)(CO)2 + NH2 → Ir(CH3NC(CH2)NCH3)(CO)2 + NH3 (Me-amd is N,N'-dimethylacetamidinate, C4H9N2)", "ωB97M-V": 28.5, "PW6B95-D3(BJ)": 19.5, "PBE0-D3(BJ)": 11.5, "r²SCAN-D4": 2.7}, {"member": "Ir(Me-amd)(CO)2 + NH2 → Ir(CH3NC(CH3)NCH2)(CO)2 + NH3 (Me-amd is N,N'-dimethylacetamidinate, C4H9N2)", "note": "Its own record has doubts.", "ωB97M-V": -15.4, "PW6B95-D3(BJ)": -23.4, "PBE0-D3(BJ)": -30.1, "r²SCAN-D4": -43.7}, {"member": "Ir(MeCp)(chd) + NH2 → Ir(cyclo[C(CH2)CHCHCHCH])(chd) + NH3 (MeCp is methylcyclopentadienyl, C6H7) (chd is 1,3-cyclohexadiene, C6H8)", "ωB97M-V": 26.6, "PW6B95-D3(BJ)": 14.8, "PBE0-D3(BJ)": 9.2, "r²SCAN-D4": 0.6}, {"member": "Ir(MeCp)(chd) + NH2 → Ir(cyclo[CH2CHCHCHCHCH])(MeCp) + NH3 (MeCp is methylcyclopentadienyl, C6H7) (chd is 1,3-cyclohexadiene, C6H8)", "ωB97M-V": 14.5, "PW6B95-D3(BJ)": 4.8, "PBE0-D3(BJ)": -1.4, "r²SCAN-D4": -8.4}, {"member": "Ir(acac)(CO)2 + NH2 → Ir(CH3C(O)CHC(CH2)O)(CO)2 + NH3 (acac is acetylacetonate, C5H7O2)", "ωB97M-V": 28.1, "PW6B95-D3(BJ)": 17.5, "PBE0-D3(BJ)": 9.8, "r²SCAN-D4": 1.3}, {"member": "Nb(CH3)3Cl2 + NH2 → Nb(CH2)(CH3)2Cl2 + NH3", "note": "Its own record has doubts.", "ωB97M-V": 23.1, "PW6B95-D3(BJ)": 13.7, "PBE0-D3(BJ)": 7.2, "r²SCAN-D4": 0.9}, {"member": "Nb(CH3O)5 + NH2 → Nb(CH3O)4(HCHO) + NH3", "note": "Its own record has doubts.", "ωB97M-V": -20.9, "PW6B95-D3(BJ)": -27.7, "PBE0-D3(BJ)": -32.0, "r²SCAN-D4": -45.1}, {"member": "Ni(acac)2 + NH2 → Ni(CH3C(O)CHC(CH2)O)(acac) + NH3 (acac is acetylacetonate, C5H7O2) (Ni(acac)2 as a triplet) (Ni(CH3C(O)CHC(CH2)O)(acac) as a quartet)", "note": "Its own record has doubts.", "ωB97M-V": 26.3, "PW6B95-D3(BJ)": 18.1, "PBE0-D3(BJ)": 9.5, "r²SCAN-D4": 0.5}, {"member": "Ni(tmeda)Cl2 + NH2 → Ni(CH3N(CH2)CH2CH2N(CH3)CH3)Cl2 + NH3 (tmeda is tetramethylethylenediamine, C6H16N2) (Ni(tmeda)Cl2 as a triplet)", "note": "Its own record has doubts.", "ωB97M-V": 47.9, "PW6B95-D3(BJ)": 21.1, "PBE0-D3(BJ)": 26.3, "r²SCAN-D4": -9.3}, {"member": "Ni(tmeda)Cl2 + NH2 → Ni(CH3N(CH3)CH2CHN(CH3)CH3)Cl2 + NH3 (tmeda is tetramethylethylenediamine, C6H16N2) (Ni(tmeda)Cl2 as a triplet)", "note": "Its own record has doubts.", "ωB97M-V": 104.8, "PW6B95-D3(BJ)": 74.5, "PBE0-D3(BJ)": 74.5, "r²SCAN-D4": 38.6}, {"member": "Pt(CH3)2(CO)2 + NH2 → Pt(CH2)(CH3)(CO)2 + NH3", "ωB97M-V": 26.5, "PW6B95-D3(BJ)": 18.5, "PBE0-D3(BJ)": 11.8, "r²SCAN-D4": 6.4}, {"member": "Pt(CH3)2(cod) + NH2 → Pt(CH2)(CH3)(cod) + NH3 (cod is 1,5-cyclooctadiene, C8H12)", "ωB97M-V": 18.6, "PW6B95-D3(BJ)": 9.8, "PBE0-D3(BJ)": 2.8, "r²SCAN-D4": -3.0}, {"member": "Pt(CH3)2(cod) + NH2 → Pt(cyclo[CH2CH2CHCHCH2CHCHCH])(CH3)2 + NH3 (cod is 1,5-cyclooctadiene, C8H12)", "ωB97M-V": 17.5, "PW6B95-D3(BJ)": 6.2, "PBE0-D3(BJ)": -0.2, "r²SCAN-D4": -9.0}, {"member": "Pt(CH3)3Cp + NH2 → Pt(CH2)(CH3)2Cp + NH3 (Cp is cyclopentadienyl, C5H5)", "ωB97M-V": 22.7, "PW6B95-D3(BJ)": 14.1, "PBE0-D3(BJ)": 6.2, "r²SCAN-D4": 0.1}, {"member": "Pt(MeCp)(CH3)3 + NH2 → Pt(MeCp)(CH2)(CH3)2 + NH3 (MeCp is methylcyclopentadienyl, C6H7)", "ωB97M-V": 19.7, "PW6B95-D3(BJ)": 10.9, "PBE0-D3(BJ)": 3.0, "r²SCAN-D4": -3.4}, {"member": "Pt(MeCp)(CH3)3 + NH2 → Pt(cyclo[C(CH2)CHCHCHCH])(CH3)3 + NH3 (MeCp is methylcyclopentadienyl, C6H7)", "ωB97M-V": 28.1, "PW6B95-D3(BJ)": 16.8, "PBE0-D3(BJ)": 9.3, "r²SCAN-D4": 0.7}, {"member": "Pt(acac)2 + NH2 → Pt(CH3C(O)CHC(CH2)O)(acac) + NH3 (acac is acetylacetonate, C5H7O2)", "ωB97M-V": 26.9, "PW6B95-D3(BJ)": 17.5, "PBE0-D3(BJ)": 9.2, "r²SCAN-D4": 0.6}, {"member": "Rh(C2H4)2(acac) + NH2 → Rh(CH3C(O)CHC(CH2)O)(C2H4)2 + NH3 (acac is acetylacetonate, C5H7O2)", "ωB97M-V": 27.8, "PW6B95-D3(BJ)": 18.3, "PBE0-D3(BJ)": 10.3, "r²SCAN-D4": 2.1}, {"member": "Rh(EtCp)(CO)2 + NH2 → Rh(cyclo[C(CH2CH2)CHCHCHCH])(CO)2 + NH3 (EtCp is ethylcyclopentadienyl, C7H9)", "ωB97M-V": 30.5, "PW6B95-D3(BJ)": 21.6, "PBE0-D3(BJ)": 14.1, "r²SCAN-D4": 8.9}, {"member": "Rh(EtCp)(CO)2 + NH2 → Rh(cyclo[C(CHCH3)CHCHCHCH])(CO)2 + NH3 (EtCp is ethylcyclopentadienyl, C7H9)", "ωB97M-V": 21.9, "PW6B95-D3(BJ)": 11.1, "PBE0-D3(BJ)": 3.3, "r²SCAN-D4": -4.3}, {"member": "Rh(Me-amd)(CO)2 + NH2 → Rh(CH3NC(CH2)NCH3)(CO)2 + NH3 (Me-amd is N,N'-dimethylacetamidinate, C4H9N2)", "ωB97M-V": 28.5, "PW6B95-D3(BJ)": 19.6, "PBE0-D3(BJ)": 12.2, "r²SCAN-D4": 3.4}, {"member": "Rh(Me-amd)(CO)2 + NH2 → Rh(CH3NC(CH3)NCH2)(CO)2 + NH3 (Me-amd is N,N'-dimethylacetamidinate, C4H9N2)", "note": "Its own record has doubts.", "ωB97M-V": -13.4, "PW6B95-D3(BJ)": -22.5, "PBE0-D3(BJ)": -28.4, "r²SCAN-D4": -40.0}, {"member": "Rh(MeCp)(chd) + NH2 → Rh(cyclo[CH2CHCHCHCHCH])(MeCp) + NH3 (MeCp is methylcyclopentadienyl, C6H7) (chd is 1,3-cyclohexadiene, C6H8)", "note": "Its own record has doubts.", "ωB97M-V": -20.1, "PW6B95-D3(BJ)": -26.9, "PBE0-D3(BJ)": -36.9, "r²SCAN-D4": -49.8}, {"member": "Ru(C2H5)Cp(CO)2 + NH2 → Ru(C2H4)Cp(CO)2 + NH3 (Cp is cyclopentadienyl, C5H5)", "ωB97M-V": 23.8, "PW6B95-D3(BJ)": 12.1, "PBE0-D3(BJ)": 5.4, "r²SCAN-D4": -2.2}, {"member": "Ru(C2H5)Cp(CO)2 + NH2 → Ru(CH3CH)Cp(CO)2 + NH3 (Cp is cyclopentadienyl, C5H5)", "ωB97M-V": 8.3, "PW6B95-D3(BJ)": -0.5, "PBE0-D3(BJ)": -7.6, "r²SCAN-D4": -14.5}, {"member": "Ru(CH2CHCHCH2)(PhEt) + NH2 → Ru(cyclo[C(CH2CH2)CHCHCHCHCH])(CH2CHCHCH2) + NH3 (PhEt is ethylbenzene, C8H10)", "ωB97M-V": 28.1, "PW6B95-D3(BJ)": 19.9, "PBE0-D3(BJ)": 14.8, "r²SCAN-D4": 10.8}, {"member": "Ru(CH2CHCHCH2)(PhEt) + NH2 → Ru(cyclo[C(CHCH3)CHCHCHCHCH])(CH2CHCHCH2) + NH3 (PhEt is ethylbenzene, C8H10)", "ωB97M-V": 17.9, "PW6B95-D3(BJ)": 8.3, "PBE0-D3(BJ)": 2.7, "r²SCAN-D4": -4.2}, {"member": "Ru(CH3)Cp(CO)2 + NH2 → Ru(CH2)Cp(CO)2 + NH3 (Cp is cyclopentadienyl, C5H5)", "ωB97M-V": 17.7, "PW6B95-D3(BJ)": 8.9, "PBE0-D3(BJ)": 2.2, "r²SCAN-D4": -4.3}, {"member": "Ru(MeCp)2 + NH2 → Ru(cyclo[C(CH2)CHCHCHCH])(MeCp) + NH3 (MeCp is methylcyclopentadienyl, C6H7)", "ωB97M-V": 26.9, "PW6B95-D3(BJ)": 17.3, "PBE0-D3(BJ)": 11.0, "r²SCAN-D4": 3.8}, {"member": "Ru(dmbd)(CO)3 + NH2 → Ru(CH3C(CH2)C(CH2)CH2)(CO)3 + NH3 (dmbd is 2,3-dimethylbutadiene, C6H10)", "ωB97M-V": 26.4, "PW6B95-D3(BJ)": 16.7, "PBE0-D3(BJ)": 10.6, "r²SCAN-D4": 2.2}, {"member": "Sb(N(CH3)2)3 + NH2 → Sb(CH3NCH2)(N(CH3)2)2 + NH3", "ωB97M-V": 12.2, "PW6B95-D3(BJ)": -2.7, "PBE0-D3(BJ)": -6.4, "r²SCAN-D4": -15.2}, {"member": "Sc(N(CH3)2)3 + NH2 → Sc(CH3NCH2)(N(CH3)2)2 + NH3", "note": "Its own record has doubts.", "ωB97M-V": -123.8, "PW6B95-D3(BJ)": -130.3, "PBE0-D3(BJ)": -135.7, "r²SCAN-D4": -143.2}, {"member": "Si(CH3)3(N(CH3)2) + NH2 → Si(CH2)(CH3)2(N(CH3)2) + NH3", "ωB97M-V": 31.3, "PW6B95-D3(BJ)": 21.3, "PBE0-D3(BJ)": 14.0, "r²SCAN-D4": 6.1}, {"member": "Si(CH3)3(N(CH3)2) + NH2 → Si(CH3)3(N(CH2)(CH3)) + NH3", "ωB97M-V": 10.1, "PW6B95-D3(BJ)": -3.1, "PBE0-D3(BJ)": -9.3, "r²SCAN-D4": -18.4}, {"member": "Si(CH3)4 + NH2 → Si(CH2)(CH3)3 + NH3", "ωB97M-V": 33.2, "PW6B95-D3(BJ)": 24.3, "PBE0-D3(BJ)": 17.1, "r²SCAN-D4": 11.2}, {"member": "Si(OCH3)4 + NH2 → Si(OCH2)(OCH3)3 + NH3", "ωB97M-V": 23.0, "PW6B95-D3(BJ)": 14.0, "PBE0-D3(BJ)": 6.5, "r²SCAN-D4": -0.5}, {"member": "SiCl(CH3)3 + NH2 → SiCl(CH2)(CH3)2 + NH3", "ωB97M-V": 33.3, "PW6B95-D3(BJ)": 24.5, "PBE0-D3(BJ)": 17.2, "r²SCAN-D4": 11.4}, {"member": "SiH(CH3)3 + NH2 → SiH(CH2)(CH3)2 + NH3", "ωB97M-V": 33.0, "PW6B95-D3(BJ)": 24.4, "PBE0-D3(BJ)": 17.0, "r²SCAN-D4": 11.2}, {"member": "SiH(N(CH3)2)3 + NH2 → SiH(N(CH2)(CH3))(N(CH3)2)2 + NH3", "ωB97M-V": 10.7, "PW6B95-D3(BJ)": -3.7, "PBE0-D3(BJ)": -8.4, "r²SCAN-D4": -17.1}, {"member": "SiH3N(CH3)2 + NH2 → SiH3N(CH2)(CH3) + NH3", "ωB97M-V": 16.2, "PW6B95-D3(BJ)": 3.9, "PBE0-D3(BJ)": -2.7, "r²SCAN-D4": -11.0}, {"member": "Sn(CH3)4 + NH2 → Sn(CH2)(CH3)3 + NH3", "ωB97M-V": 34.7, "PW6B95-D3(BJ)": 25.7, "PBE0-D3(BJ)": 18.4, "r²SCAN-D4": 12.5}, {"member": "Ta(CH3)3Cl2 + NH2 → Ta(CH2)(CH3)2Cl2 + NH3", "ωB97M-V": 16.8, "PW6B95-D3(BJ)": 16.3, "PBE0-D3(BJ)": 10.8, "r²SCAN-D4": 4.1}, {"member": "Ta(CH3O)5 + NH2 → Ta(CH3O)4(HCHO) + NH3", "note": "Its own record has doubts.", "ωB97M-V": -28.7, "PW6B95-D3(BJ)": -36.2, "PBE0-D3(BJ)": -41.0, "r²SCAN-D4": -53.3}, {"member": "Ti(CH3)2Cp2 + NH2 → Ti(CH2)(CH3)Cp2 + NH3 (Cp is cyclopentadienyl, C5H5)", "ωB97M-V": 17.5, "PW6B95-D3(BJ)": 7.1, "PBE0-D3(BJ)": -0.1, "r²SCAN-D4": -7.5}, {"member": "Ti(CH3)Cl3 + NH2 → Ti(CH2)Cl3 + NH3", "ωB97M-V": 28.8, "PW6B95-D3(BJ)": 18.0, "PBE0-D3(BJ)": 10.2, "r²SCAN-D4": 1.9}, {"member": "Ti(N(CH3)2)2Cl2 + NH2 → Ti(CH3NCH2)(N(CH3)2)Cl2 + NH3", "note": "Its own record has doubts.", "ωB97M-V": -14.5, "PW6B95-D3(BJ)": -21.7, "PBE0-D3(BJ)": -26.1, "r²SCAN-D4": -32.3}, {"member": "W(CH3)6 + NH2 → W(CH2)(CH3)5 + NH3", "note": "Its own record has doubts.", "ωB97M-V": 17.4, "PW6B95-D3(BJ)": 7.5, "PBE0-D3(BJ)": 1.3, "r²SCAN-D4": -5.5}, {"member": "Zn(C2H5)2 + NH2 → Zn(C2H4)(C2H5) + NH3", "note": "Its own record has doubts.", "ωB97M-V": -24.3, "PW6B95-D3(BJ)": -32.6, "PBE0-D3(BJ)": -39.2, "r²SCAN-D4": -46.3}, {"member": "Zn(C2H5)2 + NH2 → Zn(CH3CH)(C2H5) + NH3", "ωB97M-V": 20.8, "PW6B95-D3(BJ)": 10.8, "PBE0-D3(BJ)": 3.4, "r²SCAN-D4": -3.4}, {"member": "Zn(CH3)2 + NH2 → Zn(CH2)(CH3) + NH3", "ωB97M-V": 32.3, "PW6B95-D3(BJ)": 22.9, "PBE0-D3(BJ)": 15.7, "r²SCAN-D4": 9.7}], "agreement": {"margin": 4.0, "all methods": {"on_each_member's_sign": {"agree": 38, "disagree": 16, "too_close_to_tell": 24}, "on_each_pair's_order": {"agree": 2345, "disagree": 82, "too_close_to_tell": 576}}, "PW6B95-D3(BJ) against ωB97M-V": {"on_each_member's_sign": {"agree": 72, "disagree": 0, "too_close_to_tell": 6}, "on_each_pair's_order": {"agree": 2489, "disagree": 6, "too_close_to_tell": 508}, "mean_difference": -9.77, "mean_absolute_difference_as_percent_of_the_mean_size": 31.2, "mean_absolute_difference_in_changes_between_members_as_percent_of_their_mean_size": 10.7}, "PBE0-D3(BJ) against ωB97M-V": {"on_each_member's_sign": {"agree": 60, "disagree": 4, "too_close_to_tell": 14}, "on_each_pair's_order": {"agree": 2505, "disagree": 8, "too_close_to_tell": 490}, "mean_difference": -17.0, "mean_absolute_difference_as_percent_of_the_mean_size": 54.1, "mean_absolute_difference_in_changes_between_members_as_percent_of_their_mean_size": 9.8}, "r²SCAN-D4 against ωB97M-V": {"on_each_member's_sign": {"agree": 38, "disagree": 16, "too_close_to_tell": 24}, "on_each_pair's_order": {"agree": 2403, "disagree": 75, "too_close_to_tell": 525}, "mean_difference": -28.2, "mean_absolute_difference_as_percent_of_the_mean_size": 89.8, "mean_absolute_difference_in_changes_between_members_as_percent_of_their_mean_size": 23.3}}}]}